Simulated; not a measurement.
{"subject": "Segregation of Zr to the Σ5 (210)[001] symmetric tilt boundary of Mo (bcc)", "series": ["Guests at the Σ5 (210)[001] symmetric tilt boundary of Mo (bcc), in which the guest changes", "Zr at the grain boundaries of Mo (bcc), in which the boundary changes", "Zr at the Σ5 (210)[001] symmetric tilt boundary of bcc metals, in which the host changes"], "method": "Plane-wave PAW r²SCAN, at a cutoff of 450 eV, with no spin–orbit coupling, zero-point energy or entropy. The periodic cell has 146 sites and one guest for every 0.89 nm² of the boundary, 7.0 Å from its images. Its size is fixed, and its second boundary, whose atoms are held, is 13.1 Å away. The learned potential PET-MAD proposed forms at the boundary from 38 starts. r²SCAN relaxed 7 of those forms, mostly the likeliest to be lowest. The perfect crystal, in a cell of 128 sites, was searched likewise. The starts had the guest both on sites and in holes, and an atom that it replaces goes to the perfect crystal. A guest beside a vacancy wasn't tried, and a large one may lie lower there. Relaxations ran to 0.015 eV/Å, looser than the program's default, on 4 k-points with a Gaussian smearing of 0.25 eV. Each energy is a single point on 24 k-points, at a smearing of 0.15 eV, with a search for lower electronic states, extrapolated to no smearing. In those the program solves a few k-points and interpolates to the rest, which isn't its default, and the search's trials take a coarser mesh. The other cells' meshes are about as dense. The other methods are such single points on r²SCAN's lowest structures, scaled to their own volume of Mo: PBEsol (300 eV, lengths × 0.9932) and RPBE (300 eV, lengths × 1.008). Neighbours are an element's atoms up to 1.25 times as far as its nearest. A segregation energy is a form's energy less that of the guest's lowest form in the perfect crystal, so a negative one means that the boundary binds it. Whether the guest would dissolve or precipitate isn't tested.", "known_errors": "In our tests on 14 cases in metals, twice the area moved the lowest segregation energy by 0.04 eV on average (6% of the mean size, and at most 0.20 eV), and the change in the work of separation by 0.05 eV on average (5% of the mean size, and at most 0.39 eV). Harder searches on other potentials found a form over 0.05 eV lower, in the bulk or at the boundary, in none of 40 random cases, and on the faces in 1 of 40.", "lab_check": "This sort missed its lab check, of segregation energies in metals. Differences between guests' enthalpies in one metal were off by 0.43 eV, or 139% of their measured size. The median of three of our higher-energy boundaries stood for a polycrystal. Ours is the lowest site's energy at 0 K, while a measurement is made hot, and averages over many sites.", "clean_boundary": {"method": "r²SCAN", "crystal": "bcc", "sigma": 5, "disorientation_deg": 36.87, "energy_J_m2": 2.16, "excess_volume_A": 0.24, "work_of_separation_J_m2": 4.6, "roomiest_hole_radius_A": 2.07, "roomiest_hole_radius_in_the_bulk_A": 1.76, "repeat_in_coincidence_cells": 4, "found_by": "A search of 8,089 trials on interatomic potentials, ranked by the learned PET-MAD, varied the grains' slide, the boundary's number of atoms and its repeat, at the crystal's composition. r²SCAN relaxed the lowest candidates, and this is the lowest of those that ended soundly, or the simplest that ties with it. Another form lies within 3% of its energy."}, "in_the_perfect_crystal": [{"form": "in place of Mo", "r²SCAN": {"site_without_the_guest": {"neighbours": "14 Mo at a mean 2.91 Å", "Voronoi_volume_A3": 15.6}, "guest_to_neighbours_A": {"Mo": [2.78, 2.78, 2.78, 2.78, 2.78, 2.78, 2.78, 2.78, 3.17, 3.17, 3.17, 3.17, 3.17, 3.17]}, "guest_Voronoi_volume_A3": 16.4, "largest_move_of_the_host_A": 0.05, "guest_Bader_charge_e": 1.2}}], "at_the_boundary": [{"form": "in place of Mo, 1.4 Å from the plane (the roomiest site)", "such_places_per_nm2": 2.25, "r²SCAN": {"site_without_the_guest": {"neighbours": "15 Mo at a mean 3.06 Å", "Voronoi_volume_A3": 18.1}, "guest_to_neighbours_A": {"Mo": [2.81, 2.85, 2.87, 2.88, 3.0, 3.03, 3.08, 3.14, 3.17, 3.18, 3.25, 3.25, 3.27, 3.36, 3.42]}, "guest_Voronoi_volume_A3": 19.2, "largest_move_of_the_host_A": 0.14, "guest_Bader_charge_e": 1.32, "segregation_energy_eV": -0.75}}, {"form": "in place of Mo, 1.5 Å from the plane", "such_places_per_nm2": 2.25, "r²SCAN": {"site_without_the_guest": {"neighbours": "14 Mo at a mean 3.01 Å", "Voronoi_volume_A3": 17.5}, "guest_to_neighbours_A": {"Mo": [2.77, 2.8, 2.8, 2.85, 2.86, 3.01, 3.03, 3.21, 3.22, 3.23, 3.24, 3.26, 3.36, 3.41]}, "guest_Voronoi_volume_A3": 18.8, "largest_move_of_the_host_A": 0.21, "guest_Bader_charge_e": 1.32, "segregation_energy_eV": -0.73}}, {"form": "in place of Mo, 1.5 Å from the plane", "such_places_per_nm2": 2.25, "r²SCAN": {"site_without_the_guest": {"neighbours": "14 Mo at a mean 3.02 Å", "Voronoi_volume_A3": 17.6}, "guest_to_neighbours_A": {"Mo": [2.79, 2.8, 2.8, 2.84, 2.87, 3.01, 3.05, 3.2, 3.21, 3.22, 3.25, 3.26, 3.37, 3.41]}, "guest_Voronoi_volume_A3": 18.9, "largest_move_of_the_host_A": 0.4, "guest_Bader_charge_e": 1.32, "segregation_energy_eV": -0.73}}, {"form": "in place of Mo, 1.4 Å from the plane", "such_places_per_nm2": 2.25, "r²SCAN": {"site_without_the_guest": {"neighbours": "14 Mo at a mean 3.03 Å", "Voronoi_volume_A3": 17.8}, "guest_to_neighbours_A": {"Mo": [2.81, 2.85, 2.87, 2.88, 2.99, 3.04, 3.08, 3.13, 3.17, 3.18, 3.25, 3.25, 3.27, 3.36, 3.42]}, "guest_Voronoi_volume_A3": 19.2, "largest_move_of_the_host_A": 0.48, "guest_Bader_charge_e": 1.32, "segregation_energy_eV": -0.73}}, {"form": "in place of Mo, 2.3 Å from the plane", "such_places_per_nm2": 2.25, "r²SCAN": {"site_without_the_guest": {"neighbours": "12 Mo at a mean 2.89 Å", "Voronoi_volume_A3": 16.3}, "guest_to_neighbours_A": {"Mo": [2.69, 2.78, 2.79, 2.83, 2.84, 2.85, 2.86, 3.04, 3.16, 3.2, 3.21, 3.25, 3.36]}, "guest_Voronoi_volume_A3": 17.7, "largest_move_of_the_host_A": 0.23, "guest_Bader_charge_e": 1.18, "segregation_energy_eV": -0.11}}, {"form": "in place of Mo, 2.4 Å from the plane", "such_places_per_nm2": 2.25, "r²SCAN": {"site_without_the_guest": {"neighbours": "13 Mo at a mean 2.88 Å", "Voronoi_volume_A3": 15.8}, "guest_to_neighbours_A": {"Mo": [2.7, 2.79, 2.79, 2.83, 2.84, 2.84, 2.87, 3.05, 3.16, 3.2, 3.21, 3.25, 3.33]}, "guest_Voronoi_volume_A3": 17.7, "largest_move_of_the_host_A": 0.53, "guest_Bader_charge_e": 1.18, "segregation_energy_eV": -0.09}}, {"form": "in place of Mo, 2.5 Å from the plane (the tightest site)", "such_places_per_nm2": 2.25, "r²SCAN": {"site_without_the_guest": {"neighbours": "13 Mo at a mean 2.85 Å", "Voronoi_volume_A3": 15.2}, "guest_to_neighbours_A": {"Mo": [2.69, 2.79, 2.8, 2.83, 2.84, 2.85, 2.85, 3.04, 3.16, 3.2, 3.2, 3.27, 3.36]}, "guest_Voronoi_volume_A3": 17.7, "largest_move_of_the_host_A": 1.36, "guest_Bader_charge_e": 1.18, "segregation_energy_eV": -0.05}}], "lowest_form": {"segregation_energy_eV": {"r²SCAN": -0.75, "PBEsol": -0.66, "RPBE": -0.68}, "agreement": "The methods agree on the sign. In r²SCAN, PBEsol and RPBE the boundary binds the guest. They span 0.09 eV, or 12% of the largest."}, "cohesion": {"method": "The cell is parted at the weakest cut that was found for the clean boundary (others may be as weak) by 13 Å of vacuum, with a dipole correction, and relaxed. The change in the work of separation is the guest's energy on the faces less that in its lowest form at the boundary (Rice and Wang's measure), so a positive one strengthens it and a negative one embrittles it. This is ideal brittle parting, with no plasticity, and it matters only as far as the guest gathers there. r²SCAN relaxed 5 of the potential's forms on the faces. Some places that would also draw an added Mo atom out of the perfect crystal aren't counted for an added guest.", "lab_check": "This sort passed its lab check, of the sign of a guest's effect on cohesion in metals. Most of those measurements are loose, and the size of the change is unchecked.", "with_the_guest_in_its_lowest_form_on_or_just_under_either_face": {"form": "in place of Mo, 0.4 Å beneath the outermost plane of a face, though open to the vacuum", "r²SCAN": {"site_without_the_guest": {"neighbours": "5 Mo at a mean 2.64 Å"}, "guest_off_that_site_A": 0.39, "guest_to_neighbours_A": {"Mo": [2.78, 2.78, 2.88, 2.88, 3.18, 3.22, 3.22, 3.23]}, "largest_move_of_the_host_A": 0.09, "guest_Bader_charge_e": 0.99, "change_in_work_function_eV": -0.15, "segregation_energy_eV": -1.29}, "change_in_work_of_separation_eV_per_guest": {"r²SCAN": -0.54, "PBEsol": -0.61, "RPBE": -0.45}, "at_this_coverage": {"r²SCAN": {"J_m2": -0.1, "percent_of_the_clean_work": -2.1}}, "agreement": "The methods agree on the sign. In r²SCAN, PBEsol and RPBE it lowers the work of separation of the boundary. They span 0.16 eV, or 26% of the largest."}, "with_the_guest_left_where_that_cut_finds_it": {"form": "in place of Mo, 0.9 Å beneath the outermost plane of a face, though open to the vacuum", "r²SCAN": {"site_without_the_guest": {"neighbours": "10 Mo at a mean 2.86 Å"}, "guest_off_that_site_A": 0.4, "guest_to_neighbours_A": {"Mo": [2.82, 2.82, 2.86, 2.86, 2.99, 2.99, 3.17, 3.17, 3.33, 3.36]}, "largest_move_of_the_host_A": 0.11, "guest_Bader_charge_e": 1.1, "change_in_work_function_eV": -0.07, "segregation_energy_eV": -1.09}, "change_in_work_of_separation_eV_per_guest": {"r²SCAN": -0.34, "PBEsol": -0.37, "RPBE": -0.28}, "at_this_coverage": {"r²SCAN": {"J_m2": -0.06, "percent_of_the_clean_work": -1.3}}, "agreement": "The methods agree on the sign. In r²SCAN, PBEsol and RPBE it lowers the work of this parting, which isn't the easiest. They span 0.09 eV, or 24% of the largest."}}, "structure": {"about": "The lowest form at the boundary, relaxed in r²SCAN, in Å, from the guest outwards. The boundary is normal to z.", "cell": [[12.603, 0.0, 0.0], [0.0, 7.045, 0.0], [0.0, 0.0, 26.192]], "atoms": "Zr 0.00 0.00 0.00; Mo -1.65 -2.03 -1.03; Mo 1.69 -2.02 -1.08; Mo 1.66 2.32 0.27; Mo -1.62 2.36 0.29; Mo -1.58 0.82 -2.42; Mo 1.61 0.82 -2.44; Mo 1.20 -2.42 1.47; Mo -3.13 0.09 -0.17; Mo 3.17 0.10 -0.20; Mo -1.42 -2.37 1.56; Mo -0.02 2.24 2.35; Mo 1.61 0.12 2.82; Mo -1.65 0.14 2.83; Mo 0.02 -1.26 -3.12; Mo 0.02 2.94 -1.74; Mo -0.03 -1.93 3.76; Mo 3.12 2.29 2.33; Mo 3.69 -2.32 1.19; Mo -3.15 2.30 2.33; Mo -3.13 -1.26 -3.16; Mo 3.17 -1.27 -3.17; Mo -3.90 -2.24 1.27; Mo -3.16 2.95 -1.77; Mo 3.19 2.94 -1.79; Mo 0.02 1.54 -4.54; Mo -0.02 0.83 5.04; Mo 3.09 -1.97 3.68; Mo -4.74 -1.97 -1.19; Mo -3.16 -1.96 3.74; Mo 4.76 2.26 0.24; Mo -4.75 2.30 0.24; Mo 4.76 -1.96 -1.20; Mo -1.55 -3.40 -3.84; Mo -4.72 0.82 -2.45; Mo 1.59 -3.40 -3.86; Mo 4.75 0.82 -2.47; Mo 4.75 0.04 2.70; Mo 1.53 2.96 4.37; Mo -1.56 -0.58 -5.24; Mo -4.79 0.07 2.71; Mo -1.59 2.96 4.38; Mo 1.59 -0.58 -5.26; Mo -3.13 1.54 -4.54; Mo 3.16 1.53 -4.56; Mo 3.12 0.82 4.99; Mo -3.17 0.83 5.01; Mo 1.55 -1.26 5.74; Mo -1.60 -1.26 5.76; Mo -6.27 0.14 -0.22; Mo 0.02 -2.68 -5.95; Mo 6.22 -2.33 0.98; Mo -4.71 -3.40 -3.90; Mo 4.70 2.95 4.32; Mo 4.74 -3.41 -3.92; Mo -4.74 2.95 4.33; Mo 6.30 2.34 2.30; Mo -4.71 -0.57 -5.29; Mo 4.74 -0.57 -5.31; Mo -6.29 -1.26 -3.20; Mo -1.56 2.26 -6.62; Mo -6.30 2.95 -1.82; Mo 1.59 2.26 -6.64; Mo -3.13 -2.68 -5.97; Mo 3.17 -2.69 -5.99; Mo -0.02 -3.40 6.49; Mo 0.02 0.12 -7.35; Mo 1.55 1.54 7.14; Mo -1.60 1.54 7.15; Mo 6.28 -1.99 3.56; Mo 4.71 -1.26 5.70; Mo -4.76 -1.26 5.71; Mo -0.03 -0.57 7.88; Mo 3.13 -3.40 6.43; Mo -6.29 1.53 -4.59; Mo -3.17 -3.40 6.46; Mo -3.14 0.12 -7.37; Mo 6.28 0.81 4.95; Mo 3.17 0.12 -7.39; Mo 3.13 -0.57 7.82; Mo -1.56 -1.96 -8.08; Mo 1.59 -1.96 -8.09; Mo -3.18 -0.57 7.85; Mo -4.71 2.26 -6.69; Mo 4.74 2.26 -6.71; Mo 4.70 1.54 7.10; Mo -4.75 1.55 7.11; Mo -6.28 -2.68 -6.01; Mo 1.55 -2.68 8.56; Mo -1.60 -2.68 8.57; Mo 0.01 2.96 -8.73; Mo -1.56 0.81 -9.33; Mo 1.57 0.82 -9.36; Mo -0.03 2.26 9.27; Mo 6.28 -3.40 6.40; Mo -4.71 -1.95 -8.12; Mo 4.75 -1.95 -8.16; Mo -6.29 0.12 -7.42; Mo -3.11 2.96 -8.75; Mo 3.15 2.95 -8.77; Mo 3.13 2.26 9.21; Mo 6.28 -0.57 7.80; Mo -3.18 2.26 9.24; Mo 1.54 0.12 9.96; Mo 4.70 -2.67 8.52; Mo -1.60 0.13 9.98; Mo -4.75 -2.67 8.54; Mo 0.03 -1.27 -10.31; Mo -4.66 0.84 -9.45; Mo 4.73 0.85 -9.54; Mo -3.17 -1.24 -10.34; Mo -0.03 -1.95 10.72; Mo 3.20 -1.22 -10.38; Mo 4.70 0.13 9.92; Mo -4.74 0.13 9.93; Mo -6.28 2.95 -8.79; Mo 3.13 -1.96 10.66; Mo -3.17 -1.95 10.68; Mo 6.28 2.27 9.18; Mo -1.56 -3.39 -10.77; Mo 1.55 -3.44 -10.78; Mo -0.13 1.20 -11.52; Mo 1.57 2.96 11.34; Mo -1.60 2.96 11.35; Mo -2.69 1.19 -11.68; Mo 2.36 1.11 -11.81; Mo -0.01 0.85 12.11; Mo 6.29 -1.18 -10.41; Mo -4.69 -3.43 -10.78; Mo 4.72 -3.47 -10.80; Mo 3.15 0.82 11.93; Mo -3.22 0.84 12.01; Mo 6.28 -1.96 10.64; Mo 4.72 2.96 11.29; Mo -4.77 2.96 11.31; Mo -5.19 1.19 -11.95; Mo 1.52 -1.22 12.94; Mo 4.85 1.20 -12.10; Mo -1.57 -1.18 12.97; Mo 0.00 -3.47 -12.83; Mo 6.28 0.82 11.90; Mo 3.17 -3.44 -12.85; Mo -3.20 -3.43 -12.85; Mo 4.69 -1.27 12.87; Mo -4.72 -1.24 12.90; Mo 6.28 -3.39 -12.86"}, "run_times": ["relaxations with the learned potential PET-MAD, which propose the guest's sites, 3 runs (128 to 146 atoms): 69 to 232 s each on 16 vCPUs (AMD EPYC, Intel Xeon).", "r²SCAN relaxation, 16 runs (128 to 146 atoms): 177 to 4,051 s each on 8 vCPUs (AMD EPYC, Intel Xeon).", "r²SCAN single point, with a search for lower electronic states, in the DFT code, 2 runs (128 atoms): 340 to 463 s each on 16 vCPUs (AMD EPYC).", "PBEsol stresses of the perfect crystal, for its lattice, in the DFT code (1 atoms): 5 s on 16 vCPUs (AMD EPYC).", "PBEsol single point, with a search for lower electronic states, in the DFT code, 2 runs (128 atoms): 144 to 227 s each on 16 vCPUs (AMD EPYC).", "RPBE stresses of the perfect crystal, for its lattice, in the DFT code (1 atoms): 4 s on 16 vCPUs (AMD EPYC).", "RPBE single point, with a search for lower electronic states, in the DFT code, 2 runs (128 atoms): 100 to 154 s each on 16 vCPUs (AMD EPYC, Intel Xeon).", "r²SCAN single point, with a search for lower electronic states, in the DFT code (146 atoms): 43 s on one H200.", "r²SCAN single point, with a search for lower electronic states, in the DFT code, 11 runs (146 atoms): 44 to 79 s each on one H100.", "PBEsol single point, with a search for lower electronic states, in the DFT code, 3 runs (146 atoms): 22 to 33 s each on one H100.", "PBEsol single point, with a search for lower electronic states, in the DFT code, 2 runs (146 atoms): 21 to 32 s each on one H200.", "RPBE single point, with a search for lower electronic states, in the DFT code, 3 runs (146 atoms): 28 to 34 s each on one H100.", "RPBE single point, with a search for lower electronic states, in the DFT code, 2 runs (146 atoms): 25 to 26 s each on one H200.", "r²SCAN relaxation (146 atoms): 13 s on one H200.", "r²SCAN relaxation, 6 runs (146 to 147 atoms): 16 to 23 s each on one H100."]}